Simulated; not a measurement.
{"formula": "Y2Al3Sn4", "space_group": "Cmce", "property": "Bader charges", "method": {"name": "r²SCAN, with Bader's analysis of the density", "program": "our DFT code", "known_error": "In our tests on over 100 crystals, our DFT code's and VASP's mean charges of an element differed by 0.01 e in the median, and by about 0.3 e at most, in perchlorates, where our DFT code's match a calculation with all the electrons."}, "notes": ["Sites are numbered by element in the order of the structure's list, and are given only where an element's atoms differ by 0.05 e or more.", "A Bader charge is not an oxidation state: in a salt it's usually smaller, and in an alloy it also counts how the atoms share the space.", "Our own script averages the atoms' charges, and gives any maximum of the density on a bond between two like atoms of a non-metal or metalloid to those atoms.", "Electrons between the atoms, as in an electride, count as an atom's unless the density has a maximum there.", "The values leave out spin–orbit coupling."], "structure": {"cell": {"a": 6.344, "b": 15.449, "c": 8.605}, "sites": [["Y", "8f", 0, 0.1181, 0.4237], ["Al", "4a", 0, 0, 0], ["Al", "8e", 0.25, 0.2802, 0.25], ["Sn", "8e", 0.25, 0.4566, 0.25], ["Sn", "8f", 0, 0.1836, 0.0513]], "relaxed_in": "r²SCAN", "starting_structure": "a guess, made by putting other elements into a known structure and scaling its cell"}, "values": {"mean_charges_e": {"Y": 1.59, "Al": 0.85, "Sn": -1.43}, "charges_of_unlike_sites_e": {"Al1": 1.1, "Al2": 0.73, "Sn1": -1.39, "Sn2": -1.48}, "mean_basin_volumes_Å3": {"Y": 17.8, "Al": 14.2, "Sn": 33.2}}, "ground_state": {"method": "r²SCAN", "program": "our DFT code", "energy_above_hull_meV_per_atom": 127, "magnetic_order": "none"}, "run_times": {"this_property": ["Our DFT code, r²SCAN single point with Bader charges (18 atoms, 240 k-points): 19 s on 16 vCPUs (AMD EPYC)."]}}